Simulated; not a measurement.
{"formula": "Rb2KCmF6", "space_group": "P2_1/c", "property": "orbital make-up of the electronic states", "method": {"name": "r²SCAN, with Löwdin's projections of the states", "program": "our DFT code", "known_error": "In our tests on 61 crystals, our DFT code and VASP agreed within 0.05 eV on a centre and 1 point on a share nine times in ten, but another choice of orbitals often changes a share by 10 to 60% of itself, and typically moves a centre by 0.1 eV, or by 0.3 for an early metal's d and 0.7 for a metal's p."}, "notes": ["Our DFT code projects the states on free atoms' orbitals, made orthogonal by Löwdin's method, and our own script averages over energy, so counts and shares are approximate.", "A shell's centre is the mean energy of the middle 80% of its filled states, over all its element's atoms, and its marks are the means around their 10% and 90% points. Its count includes its share of the bonds, so a formally empty shell has one too.", "What a shell has below the lowest energy that is counted, as in the 2s bands of N, O and F, is left out, so its count can be short.", "Energies are from the valence-band top, and states are counted down to −12 eV, or −17 for Rb 4p and K 3p. A shell may have gaps between its marks, so its centre is a mean and needn't be a level. Weight in a distant band can pull a mark far out, and the centre too.", "In reality the 5f states of Cm are much changed by spin–orbit coupling and by correlation, which are left out, so their figures are only a rough guide.", "The shares of the highest filled and the lowest empty state are means over any states that are degenerate with them. Those within 0.3 eV can differ, since a flatter band nearby can outweigh that state.", "The rest of the states lies in shells that aren't named, such as most elements' outer s, or in no orbital, as between the atoms. At the lowest empty state it is so large that the named shells are a poor description. Most metals' empty p shells aren't projected on, so their neighbours' counts and shares take in part of that weight.", "The d shell of Cm is wide enough to take in part of the neighbours' states, so its weight in the filled states can be too high.", "These states are calculated without spin–orbit coupling, which would split Rb 4p.", "The remaining notes are on the crystal's structure and ground state.", "Nearly all the compounds of Cm from which the hull is built are copies of like elements' compounds, so a missing competing phase is likelier than usual.", "The gap of a halide in r²SCAN is typically 25 to 35% too narrow, by our tests.", "With spin–orbit coupling a gap in r²SCAN is usually too narrow, so it needn't be nearer the real one than the gap without.", "r²SCAN can choose the wrong magnetic order, or give one to a crystal that really has none."], "caution": "The crystal's structure or ground state is in some doubt; see the notes after the results.", "structure": {"cell": {"a": 6.559, "b": 6.775, "c": 11.306, "beta": 124.62}, "sites": [["Rb", "4e", 0.2296, 0.0509, 0.7469], ["K", "2a", 0, 0, 0], ["Cm", "2d", 0.5, 0, 0.5], ["F", "4e", 0.1744, 0.1887, 0.4521], ["F", "4e", 0.2528, 0.7286, 0.4374], ["F", "4e", 0.3727, 0.0465, 0.2682]], "relaxed_in": "r²SCAN", "starting_structure": "a guess, made by putting other elements into another crystal's structure, with its cell estimated from like compounds, by learned potentials and a fit to DFT's volumes"}, "values": {"filled_shells": {"Rb 4p": {"electrons_per_atom": 6.0, "centre_eV": -9.47, "lower_mark_eV": -9.5, "upper_mark_eV": -9.4}, "K 3p": {"electrons_per_atom": 6.0, "centre_eV": -11.64, "lower_mark_eV": -11.7, "upper_mark_eV": -11.6}, "Cm 6d": {"electrons_per_atom": 1.0, "centre_eV": -3.75, "lower_mark_eV": -5.1, "upper_mark_eV": -3.5}, "Cm 5f": {"electrons_per_atom": 7.1, "centre_eV": -0.42, "lower_mark_eV": -2.3, "upper_mark_eV": 0.0}, "F 2p": {"electrons_per_atom": 5.7, "centre_eV": -3.27, "lower_mark_eV": -4.0, "upper_mark_eV": -2.8}}, "shares_within_0.3_eV_of_the_valence_band_top_percent": {"Cm 5f": 83, "F 2p": 16, "the rest": 1}, "shares_within_0.3_eV_of_the_conduction_band_bottom_percent": {"Cm 5f": 95, "the rest": 5}, "shares_of_the_highest_filled_state_percent": {"Cm 5f": 82, "F 2p": 17, "the rest": 1}, "shares_of_the_lowest_empty_state_percent": {"the rest": 99}, "other_spins_edge_below_the_valence_band_top_eV": 2.74, "other_spins_edge_above_the_conduction_band_bottom_eV": 0.15, "top_and_bottom_have_opposite_spins": false}, "ground_state": {"method": "r²SCAN", "program": "our DFT code", "energy_above_hull_meV_per_atom": 33, "magnetic_order": "ferromagnetic", "kind_of_order_is_decided_in_this_method": false}, "notes_on_the_results": {"notes": ["The highest energy at which Rb 4p holds most of the states is −9.36 eV, and the next band begins 5.15 eV above that. The highest energy at which K 3p holds most of the states is −11.56 eV, and the next band begins 1.95 eV above that.", "The remaining notes are on the crystal's structure and ground state.", "The magnetic order is undecided, since the lowest states are too close to rank with confidence.", "The gap depends on the order: in r²SCAN and on the same k-points, another state, with opposed spins and no net moment, has a gap that is 0.07 eV wider."]}, "run_times": {"this_property": ["Our DFT code, r²SCAN single point with density of states (20 atoms, 48 k-points, 432-point k-mesh for the density of states, spin-polarised): 1.9 min on 16 vCPUs (Intel Xeon)."]}}